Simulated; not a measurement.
{"formula": "BaSrTi2O6", "space_group": "Fm-3m", "property": "relaxed structure and ground state", "method": {"name": "PBE", "program": "VASP 6.6.1", "in_general": "The crystal is relaxed with density functional theory in VASP, a plane-wave PAW code, using PBE, a GGA functional, with spin. DFT starts from a learned potential's guess (PET-MAD or PET-OMat) where that lies near the starting structure, and from the starting structure too where the guess goes far. A few collinear magnetic orders are tried wherever a moment survives, and the relaxation keeps the starting symmetry unless such an order lowers it. All this is at 0 K, for perfectly ordered crystals, without zero-point energy, spin–orbit coupling, a Hubbard U or long-range dispersion forces. VASP gives the energies, forces and stresses, and our own optimiser moves the atoms and the cell, with the stress corrected for the finite cutoff.", "caveats": ["The real crystal has Ba and Sr at random. This is an ordered cubic model of it, in which they alternate."]}, "values": {"volume_Å3_per_atom": 12.6, "density_g_per_cm3": 5.49, "formation_energy_eV_per_atom": -3.112, "band_gap_eV": 1.8, "least_direct_gap_eV": 1.8, "magnetic_order": "none"}, "structure": {"cell": {"a": 7.957}, "sites": [["Ba", "4a", 0, 0, 0], ["Sr", "4b", 0.5, 0.5, 0.5], ["Ti", "8c", 0.25, 0.25, 0.25], ["O", "24d", 0, 0.25, 0.25]], "relaxed_in": "PBE", "starting_structure": "a guess, made by putting Sr on some of the Ba sites of a supercell of BaTiO3", "before_relaxation": {"space_group": "Fm-3m", "cell": {"a": 7.899}, "sites": [["Ba", "4a", 0, 0, 0], ["Sr", "4b", 0.5, 0.5, 0.5], ["Ti", "8c", 0.25, 0.25, 0.25], ["O", "24d", 0, 0.25, 0.25]]}}, "notes_on_the_results": {"notes": ["Relaxed BaSrTi₂O₆: space group Fm-3m, 10 atoms in the primitive cell, 12.60 Å³ per atom, 5.49 g/cm³", "Neighbours: Ba has 12 O at 2.81 Å [BaO₁₂ cuboctahedron]. Sr has 12 O at 2.81 Å [SrO₁₂ cuboctahedron]. Ti has 6 O at 1.99 Å [TiO₆ octahedron]. O has 2 Ti at 1.99 Å (180° apart), 2 Ba at 2.81 Å and 2 Sr at 2.81 Å. The shortest Ba–Ti distance is 3.45 Å, Sr–Ti 3.45 Å, Ba–Sr 3.98 Å and Ti–Ti 3.98 Å.", "Formation energy: −3.112 eV per atom, from bcc Ba (space group Im-3m), fcc Sr (space group Fm-3m), hcp Ti (space group P6_3/mmc) and O₂ molecules.", "Magnetism: no moments survive from a start with parallel spins.", "Band gap (PBE): 1.80 eV, direct, at Γ."]}, "run_times": {"this_calculation": ["The learned potential PET-MAD, first guess at the structure, which DFT may not use (10 atoms): 14 s on 4 vCPUs (AMD EPYC).", "VASP, PBE single point, 2 runs (10 atoms): 20 s (4×4×4 k-mesh, spin-polarised, light settings) and 27 s (6×6×6 k-mesh) on 16 vCPUs.", "The learned potential PET-OMat, finite-difference Hessian to precondition DFT's relaxation (10 atoms): 14 s on 4 vCPUs (AMD EPYC).", "VASP, PBE relaxation (10 atoms, 4×4×4 k-mesh, 2 steps): 24 s on 16 vCPUs (Intel Xeon).", "VASP, PBE single point with band energies (10 atoms, 4×4×4 k-mesh, bands at 34 k-points): 34 s on 16 vCPUs (Intel Xeon).", "Together these used 30 vCPU-minutes."]}}